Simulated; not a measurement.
{"reaction": "GeCl3OH + H2O → GeCl2(OH)2 + HCl", "what": "Protolysis in the gas: the OH of H2O takes the place of Cl on Ge, and that leaves with its H.", "about": "One reaction of two uncharged molecules in the gas. The first is a precursor for atomic layer or chemical vapour deposition, a fragment of one or the product of its earlier exchanges, and the other a co-reactant, etchant, by-product or radical that it may meet. Such reactions run where doses overlap, and are only analogues of those on a surface. The reaction was listed by rule, so the same pair may react faster in another way, and its molecules may never have been made. Each is taken as a monomer, though some, such as BH3 and many of Al's, dimerise. Formulas show which atoms are joined, and no multiple bonds.", "method": {"program": "PySCF 2.15.1, in Gaussian basis sets with density fitting. Elements beyond Kr have scalar-relativistic core potentials, and lighter ones no relativity.", "search": "The learned potential OrbMol-v2 searched each molecule's shapes, conformers and spins. It sought the path from random guesses with the bonds half made, and by drawing the free molecules together, and followed each saddle down on both sides. Isomers of one complex are taken to interconvert freely.", "structures": "The lowest few forms of each molecule and the lowest path's saddles were relaxed in ωB97X-D3(BJ), in def2-TZVP with def2-SVP on C and H. So were that path's intermediates, and the reactants' complex and the deepest one where the potential binds them by over 34 kJ/mol, in one whole spin. That functional also gave the harmonic vibrations (by finite differences), the dipoles, the Mayer bond orders and the Hirshfeld charges, whose free atoms are spherical, spin-restricted Hartree–Fock ones.", "energies": "Single points on those structures in def2-TZVPD, with no counterpoise correction. ωB97M-V is the main method, and each molecule has the spin that is lowest in it. Open shells are unrestricted, and so is a singlet saddle, pair's complex or molecule with a partly filled d shell, where ωB97X-D3(BJ) finds that lower. Those states were tested for stability only in that functional, from which the others start. The d⁰ molecules of Cr, Ru and Os were tested too, unless a doubt says otherwise, but are taken as open shells only where all four functionals prefer that by 8 kJ/mol or more, since exact exchange favours it. Other singlet molecules are restricted and untested. r²SCAN has no exact exchange, and usually puts barriers too low. Spin–orbit coupling is left out, but for the levels of free O, OH and halogen atoms, which are from separate first-order PBE0 runs in our DFT code.", "CCSD(T)": "On restricted Hartree–Fock orbitals with a frozen core, in def2-TZVPP, plus MP2's change on going to def2-QZVPP. It isn't extrapolated to a complete basis. Transition metals' outer s and p shells, and the d shells of Ga to Br and In to I, are correlated in these valence bases with no counterpoise correction, which overbinds their saddles and complexes (by up to 26 kJ/mol, or 39%, in a few tests in MP2).", "thermal_terms": "Ideal gases at 1 bar, of rigid rotors with unscaled harmonic vibrations, each in one conformer. The entropy of modes under about 100 cm⁻¹ is damped by Grimme's formula. All the methods share these terms.", "rates": "Transition-state theory from the free reactants over each saddle, with Eckart's tunnelling. That is in series with their meeting, as hard spheres 5 Å across, and with the products' parting, by detailed balance with such a meeting (or for a single product, with its falling apart at kT/h). They're forward rates, in the limit of high pressure, with any complex in a steady state. An error of 10 kJ/mol changes one eightfold at 300 °C. The shared entropies' error can be tenfold too, and isn't in the spread."}, "known_errors": ["Against measurements on small molecules, ωB97M-V missed three of our five marks. Its reaction enthalpies are off by 7 kJ/mol on average (8%) in 27 cases with no transition metal, which passed, and by 20 (24%) in 14 with one, which missed. Its 16 rates of abstraction are off threefold on average, which passed. Its 12 other rates are off twentyfold, and their changes between like cases by 106%, which missed. The worst are its only two of transition metals: Ti(NMe2)4 with NH3 is ten million times too slow, for no known reason, and Fe(CO)4 with H2, which changes spin, 20,000 times too fast. Its 20 activation energies are off by 7 kJ/mol (42%), which missed. In that order CCSD(T), which lacks that Ti case, is off by 6%, 16%, elevenfold, eightfold and 21%. Four more cases have no calculated rate. Nearly all the rates are of silanes and germanes, and none is of Mo, W, Ru, Rh or Ir, nor of an exchange between centres, a silylation, an addition to an oxo or a transfer of O.", "In 47 random cases with a rate, most of them small, a separate search from other random starts gave one over ten times higher in 1 (2%), by 300,000 times, and over ten times lower in 2.", "DFT refines only the potential's lowest saddle for a stage, unless that fails. "], "molecules": {"GeCl3OH": {"spin": "singlet", "reacting_bonds": ["Ge–Cl 2.12 Å, order 1.10"], "charges_e": ["Ge +0.48"], "dipole_D": 1.44, "symmetry_number": 1}, "H2O": {"spin": "singlet", "reacting_bonds": ["H–O 0.96 Å, order 1.00"], "dipole_D": 2.05, "symmetry_number": 2}, "GeCl2(OH)2": {"spin": "singlet", "reacting_bonds": ["Ge–O 1.74 Å, order 1.16"], "charges_e": ["Ge +0.54"], "dipole_D": 0.75, "symmetry_number": 2}, "HCl": {"spin": "singlet", "reacting_bonds": ["H–Cl 1.28 Å, order 0.99"], "dipole_D": 1.26, "symmetry_number": 1}}, "reaction_enthalpy_at_298_K_kJ_mol": {"ωB97M-V": 23.0, "PW6B95-D3(BJ)": 25.4, "PBE0-D3(BJ)": 27.1, "r²SCAN-D4": 21.5, "CCSD(T)": 20.1, "range": "7.0 kJ/mol, 30% of their mean size", "signs": "agree"}, "of_which_zero_point_kJ_mol": -5.4, "reaction_entropy_at_298_K_J_mol_K": -2.5, "ωB97M-V_reaction_free_energy_at_1_bar_kJ_mol": {"100 °C": 23.8, "200 °C": 23.9, "300 °C": 23.8, "400 °C": 23.6}, "paths": [{"whole_spin": "singlet", "tries": 240, "path": "The lowest found. A lower one may exist.", "stages": [{"saddle_between": "the reactants' complex and the products' complex, by descents in DFT", "imaginary_mode_cm-1": "204i", "enthalpy_over_the_free_reactants_at_298_K_kJ_mol": {"ωB97M-V": 64.8, "PW6B95-D3(BJ)": 67.8, "PBE0-D3(BJ)": 60.9, "r²SCAN-D4": 53.2, "CCSD(T)": 72.3, "range": "19.1 kJ/mol, 30% of their mean size", "signs": "agree"}, "of_which_zero_point_kJ_mol": 6.0, "entropy_at_298_K_J_mol_K": -166.2, "parting": ["Ge–Cl 2.74 Å, order 0.42", "H–O 1.08 Å, order 0.64"], "forming": ["Ge–O 1.90 Å, order 0.71", "H–Cl 1.72 Å, order 0.36"], "charge_on_the_first_reactants_atoms_e": -0.19, "structure_Å": "O 0.00 0.00 0.00; H 0.68 -0.48 0.51; Ge -0.08 1.63 0.59; Cl 1.40 3.07 0.23; Cl 1.53 0.55 2.53; Cl -1.84 2.34 -0.38; O -0.77 1.87 2.35; H 0.01 1.29 2.84; H -1.68 1.55 2.48"}], "lowest_complexes_found": [{"what": "the reactants' complex", "enthalpy_over_the_free_reactants_at_298_K_kJ_mol": {"ωB97M-V": -29.4, "PW6B95-D3(BJ)": -27.8, "PBE0-D3(BJ)": -29.7, "r²SCAN-D4": -30.9, "range": "3.1 kJ/mol, 11% of their mean size", "signs": "agree"}, "entropy_at_298_K_J_mol_K": -131.6, "parting": ["Ge–Cl 2.13 Å, order 1.05", "H–O 0.97 Å, order 0.98"], "forming": ["Ge–O 3.28 Å, order 0.06", "H–Cl 3.02 Å, order 0.00"], "charge_on_the_first_reactants_atoms_e": -0.09}]}], "rates": {"°C": [100, 200, 300, 400], "log10_rate_constant_cm3_per_molecule_and_s": {"ωB97M-V": [-24.2, -22.1, -20.7, -19.7], "PW6B95-D3(BJ)": [-24.6, -22.4, -21.0, -19.9], "PBE0-D3(BJ)": [-23.6, -21.6, -20.3, -19.4], "r²SCAN-D4": [-22.5, -20.8, -19.6, -18.8], "CCSD(T)": [-25.2, -22.9, -21.4, -20.3], "range": [2.7, 2.1, 1.8, 1.5]}, "ωB97M-V_log10_chance_per_collision": [-14.9, -12.9, -11.5, -10.5], "ωB97M-V_limited_at_300_°C_by": "a saddle", "ωB97M-V_tunnelling_factor_at_the_highest_saddle": [1.0, 1.0, 1.0, 1.0]}, "run_times": ["search over shapes, conformers and spins, with the learned potential OrbMol-v2, 4 runs (2 to 7 atoms): 10 to 25 s each on 4 vCPUs (AMD EPYC, Intel Xeon).", "ωB97X-D3(BJ) relaxations and vibrations, and single points in four functionals, in PySCF, 2 runs (6 to 7 atoms): 255 to 303 s each on 8 vCPUs (AMD EPYC).", "ωB97X-D3(BJ) relaxations and vibrations, and single points in four functionals, in PySCF, 2 runs (2 to 3 atoms): 8 to 18 s each on 4 vCPUs (AMD EPYC).", "search for a reaction's path, with the learned potential OrbMol-v2, 2 runs (9 atoms): 198 to 352 s each on 16 vCPUs (AMD EPYC).", "ωB97X-D3(BJ) saddle search and vibrations, and single points in four functionals, in PySCF (9 atoms): 1,309 s on 8 vCPUs (AMD EPYC).", "ωB97X-D3(BJ) relaxation of a complex, its vibrations, and single points in four functionals, in PySCF (9 atoms): 322 s on 8 vCPUs (AMD EPYC).", "CCSD(T) in a triple-zeta basis, and MP2 in that and a quadruple-zeta one, in PySCF (9 atoms): 1,490 s on 16 vCPUs (AMD EPYC).", "CCSD(T) in a triple-zeta basis, and MP2 in that and a quadruple-zeta one, in PySCF, 2 runs (6 to 7 atoms): 208 to 457 s each on 8 vCPUs (AMD EPYC, Intel Xeon).", "CCSD(T) in a triple-zeta basis, and MP2 in that and a quadruple-zeta one, in PySCF, 2 runs (2 to 3 atoms): 4 to 5 s each on 4 vCPUs (AMD EPYC)."]}